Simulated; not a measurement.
{"material": "Pmc2₁ AlInN₂(010) [wurtzite (10-10)] on Pnma Sr₂Si(100)", "family": "junctions of semiconductors and insulators", "design": {"substrate": "Sr2Si", "film": "AlInN2", "fit": 1}, "method": "One abrupt interface between two stoichiometric slabs in vacuum, at 0 K, with the film strained to the substrate. Indices are on the axes of each space group's standard setting. Each crystal was relaxed beforehand in r²SCAN+rVV10 in VASP. The learned potential PET-MAD ranked its faces and endings, and with D3 chose the arrangement, and but for magnetic metals and some other magnets set the film's thinning and inner displacements and each slab's far face, which DFT holds as they are. r²SCAN+rVV10 in our DFT code (PAW, 480 eV, dipole correction) relaxed up to 6 Å on each side of the interface, and the same atoms of each slab alone, for up to three pairs of endings. The values are those of the pair with the highest work of separation less the cost of its two cuts, which is the potential's less what the bare slabs gain in DFT. Band edges are those of the unstrained bulk crystals in HSE06, plus any spin–orbit shift from r²SCAN in VASP, lined up by the atoms' potentials in each slab's middle, and followed to the interface along any field there.", "check_against_measurements": {"summary": "The valence offsets were compared with published measurements on 103 pairs, whatever face was measured, and the conduction offsets on 40, many of them derived from measured gaps. They were 0.91 and 0.93 eV off (root mean square). Half of the valence offsets were within 0.38 eV, but 19 missed by over 1 eV, and the worst by 3.9 eV. Sorted afterwards, those with a face that is said to be made neutral by a partly filled plane, or with a warning of a field, did no better than predicting no change, and those with a gap of over 6 eV were about 1.2 eV off. The work and the dipole are unchecked. About a fifth of the library was added after this comparison: most of its magnets, ordered alloys and semimetals, every crystal of over 24 atoms, and those with Pr, Nd or a noble gas.", "properties": {"valence offset": {"bar": "missed, with a mean error in a change of 0.92 eV, against a bar of 0.35 and 1.76 for predicting no change", "least_change_taken_as_resolved": "0.95 eV"}, "conduction offset": {"bar": "missed, with a mean error in a change of 0.70 eV, against a bar of 0.35 and 1.42 for predicting no change", "least_change_taken_as_resolved": "0.95 eV"}}}, "warnings": ["Under this face, AlInN₂'s ordered cell has planes with unlike shares of In and Al, where a random alloy's are alike. So its bare levels and the values belong to this ordering and ending, and needn't be the alloy's.", "AlInN₂ is a small ordered cell, which stands for a crystal whose mixed atoms are usually disordered. Its gap and band edges may differ from a random one's by a few tenths of an eV.", "Nothing tests how far the two crystals would react in time, or whether this interface could be grown. Other faces, endings or oxygen contents can give very different values."], "substrate": {"formula": "Sr2Si", "space_group": "Pnma", "lattice_lengths_A": [8.091, 5.12, 9.56], "face": "(100)", "cells_in_the_ending": 1, "outer_planes_before_relaxing": "Sr, Sr at 1.1 Å, Si₂ at 1.9 Å, Sr at 2.7 Å", "on_the_relaxed_bare_face": "each element's outermost atom lies at a depth of 0.0 Å for Sr and 1.2 Å for Si", "hse06_gap_eV": 0.79, "r2scan_rvv10_gap_without_spin_orbit_coupling_eV": 0.59, "spin_orbit_coupling_included": true, "bare_ionisation_energy_eV": 2.44, "bare_electron_affinity_eV": 1.65}, "film": {"formula": "AlInN2", "space_group": "Pmc2_1", "lattice_lengths_A": [3.288, 5.762, 5.368], "face": "(010)", "cells_in_the_ending": 1, "outer_planes_before_relaxing": "InN, AlN at 1.0 Å, AlN at 2.7 Å", "on_the_relaxed_bare_face": "each element's outermost atom lies at a depth of 0.0 Å for N, 0.1 Å for In and 0.9 Å for Al", "note": "The lattice lengths are the unstrained crystal's, and the bare levels the strained film's.", "hse06_gap_eV": 2.51, "r2scan_rvv10_gap_without_spin_orbit_coupling_eV": 1.75, "spin_orbit_coupling_included": true, "bare_ionisation_energy_eV": 5.77, "bare_electron_affinity_eV": 3.25}, "fit": "3 cells of AlInN₂(010) on 1 of Sr₂Si(100), with [001] along [010], in 49.0 Å² and 132 atoms; the film is strained by −3.1% and −4.6% in the plane and +3.1% along its normal", "values": {"valence_offset_eV": -1.25, "conduction_offset_eV": 0.47, "work_of_separation_J_per_m2": 1.99, "shortest_distance_across_A": 2.44, "interface_dipole_eV": 2.07, "alignment": "straddling (type I), with the lower conduction edge in Sr₂Si and the higher valence edge in Sr₂Si"}, "standard_errors": {}, "definitions": {"valence_offset_eV": "The film's valence edge less the substrate's.", "conduction_offset_eV": "The film's conduction edge less the substrate's.", "work_of_separation_J_per_m2": "The energy to part the interface into two relaxed slabs, with the film still strained.", "shortest_distance_across_A": "The shortest distance between an atom of the substrate and one of the film.", "interface_dipole_eV": "How far joining raises the film's levels against the substrate's, from where a common vacuum level puts them."}, "search": ["the learned potential PET-MAD, with D3's dispersion, relaxed 32 placings, and has a work of separation of 1.98 J/m² for this one", "Sr₂Si ends, before relaxing and in one cell of its face, in Sr, Sr at 1.1 Å, Si₂ at 1.9 Å, Sr at 2.7 Å", "AlInN₂ ends, before relaxing and in one cell of its face, in InN, AlN at 1.0 Å, AlN at 2.7 Å", "AlInN₂'s indices are on its ordered cell's axes, and its (010) is the (10-10) face of its parent wurtzite"], "other_endings": [], "bonding": "shortest distance across 2.44 Å (N–Sr, the film's atom first); contacts within 1.17 times their covalent radii and 0.7 Å of both atoms' shortest: N–Sr 8.2 per nm² at 2.44–2.80 Å, In–Si 2.0 per nm² at 2.86 Å, Al–Sr 4.1 per nm² at 2.98–3.10 Å", "structure": {"cell_A": [[5.12, 0.0, 0.0], [0.0, 9.56, 0.0], [0.0, 0.0, 60.48]], "symbols": "Sr Sr Si Si Sr Sr Sr Sr Si Si Sr Sr Sr Sr Si Si Sr Sr Sr Sr Si Si Sr Sr Sr Sr Si Si Sr Sr Sr Sr Si Si Sr Sr In N Al N N Al N In In N Al N N Al N In In N Al N N Al N In In N Al N N Al N In In N Al N N Al N In In N Al N N Al N In In N Al N N Al N In In N Al N N Al N In In N Al N N Al N In In N Al N N Al N In In N Al N N Al N In In N Al N N Al N In", "substrate_atoms": 36, "positions_from_the_learned_potential_A": [[1.28, 7.68, 6.86], [1.28, 3.75, 7.35], [3.84, 5.83, 8.12], [1.28, 0.95, 8.55], [3.84, 8.96, 9.2], [3.85, 3.1, 10.19], [1.29, 6.44, 10.53], [1.28, 0.73, 11.7], [3.84, 8.58, 12.41], [1.28, 3.8, 12.46], [3.84, 5.52, 13.23], [3.84, 1.68, 14.3], [1.28, 7.88, 14.61], [1.28, 4.04, 15.69], [3.84, 5.76, 16.45], [1.28, 0.98, 16.51], [3.84, 8.82, 17.27], [3.84, 3.1, 18.35], [1.28, 6.46, 18.66], [1.28, 0.74, 19.73], [3.84, 8.58, 20.5], [1.28, 3.8, 20.55], [3.84, 5.52, 21.32], [3.84, 1.68, 22.39], [1.28, 7.88, 22.7], [1.28, 4.04, 23.78], [3.84, 5.76, 24.54], [1.28, 0.98, 24.6], [3.84, 8.8, 25.31], [3.86, 3.09, 26.47], [1.4, 6.41, 26.95], [1.26, 0.54, 27.87], [3.72, 8.46, 28.35], [1.53, 3.71, 28.87], [4.1, 5.65, 29.94], [4.05, 1.98, 30.1], [3.92, 0.6, 53.54], [1.88, 0.6, 53.62], [1.46, 2.19, 52.74], [4.75, 2.19, 52.49], [2.17, 2.19, 50.97], [4.01, 2.19, 50.76], [4.48, 0.6, 49.86], [1.5, 0.6, 49.79], [4.05, 0.6, 47.76], [1.91, 0.6, 47.67], [1.45, 2.19, 46.74], [4.73, 2.2, 46.57], [2.17, 2.2, 45.03], [4.01, 2.19, 44.86], [4.47, 0.6, 43.94], [1.49, 0.6, 43.85], [4.05, 0.6, 41.82], [1.91, 0.6, 41.73], [1.45, 2.19, 40.8], [4.73, 2.2, 40.63], [2.17, 2.2, 39.09], [4.01, 2.19, 38.92], [4.47, 0.6, 37.99], [1.49, 0.6, 37.9], [4.05, 0.59, 35.89], [1.91, 0.61, 35.79], [1.45, 2.21, 34.86], [4.72, 2.21, 34.75], [2.15, 2.23, 33.11], [4.01, 2.24, 33.06], [4.46, 0.65, 32.11], [1.47, 0.58, 31.99], [3.92, 3.78, 53.54], [1.88, 3.78, 53.62], [1.46, 5.38, 52.74], [4.75, 5.38, 52.49], [2.17, 5.38, 50.97], [4.01, 5.38, 50.76], [4.48, 3.79, 49.86], [1.5, 3.78, 49.79], [4.05, 3.79, 47.76], [1.91, 3.78, 47.67], [1.45, 5.38, 46.74], [4.73, 5.39, 46.57], [2.17, 5.39, 45.03], [4.01, 5.38, 44.86], [4.47, 3.78, 43.94], [1.49, 3.79, 43.85], [4.05, 3.79, 41.82], [1.91, 3.78, 41.73], [1.45, 5.38, 40.8], [4.73, 5.39, 40.63], [2.17, 5.39, 39.09], [4.01, 5.38, 38.92], [4.47, 3.78, 37.99], [1.49, 3.79, 37.9], [4.04, 3.79, 35.92], [1.91, 3.79, 35.79], [1.44, 5.36, 34.85], [4.72, 5.37, 34.72], [2.14, 5.34, 33.1], [4.01, 5.33, 33.02], [4.42, 3.78, 31.99], [1.47, 3.78, 31.77], [3.92, 6.97, 53.54], [1.88, 6.97, 53.62], [1.46, 8.56, 52.74], [4.75, 8.56, 52.49], [2.17, 8.57, 50.97], [4.01, 8.57, 50.76], [4.48, 6.97, 49.86], [1.5, 6.97, 49.79], [4.05, 6.97, 47.76], [1.91, 6.97, 47.67], [1.45, 8.57, 46.74], [4.73, 8.57, 46.57], [2.17, 8.57, 45.03], [4.01, 8.57, 44.86], [4.47, 6.97, 43.94], [1.49, 6.98, 43.85], [4.05, 6.97, 41.82], [1.91, 6.97, 41.73], [1.45, 8.57, 40.8], [4.73, 8.57, 40.63], [2.17, 8.57, 39.09], [4.01, 8.57, 38.92], [4.47, 6.97, 37.99], [1.49, 6.98, 37.9], [4.05, 6.97, 35.89], [1.91, 6.96, 35.79], [1.45, 8.57, 34.9], [4.73, 8.56, 34.69], [2.19, 8.57, 33.18], [4.03, 8.57, 32.95], [4.44, 6.93, 32.06], [1.43, 7.0, 32.06]], "relaxed_positions_A": [[1.28, 7.68, 6.86], [1.28, 3.75, 7.35], [3.84, 5.83, 8.12], [1.28, 0.95, 8.55], [3.84, 8.96, 9.2], [3.85, 3.1, 10.19], [1.29, 6.44, 10.53], [1.28, 0.73, 11.7], [3.84, 8.58, 12.41], [1.28, 3.8, 12.46], [3.84, 5.52, 13.23], [3.84, 1.68, 14.3], [1.28, 7.88, 14.61], [1.28, 4.04, 15.69], [3.84, 5.76, 16.45], [1.28, 0.98, 16.51], [3.84, 8.82, 17.27], [3.84, 3.1, 18.35], [1.28, 6.46, 18.66], [1.28, 0.74, 19.73], [3.84, 8.58, 20.5], [1.28, 3.8, 20.55], [3.84, 5.52, 21.32], [3.84, 1.68, 22.39], [1.28, 7.88, 22.7], [1.28, 4.04, 23.78], [3.84, 5.76, 24.54], [1.28, 0.98, 24.6], [3.84, 8.78, 25.31], [3.88, 3.1, 26.44], [1.41, 6.4, 26.98], [1.29, 0.53, 27.88], [3.75, 8.44, 28.34], [1.52, 3.68, 28.9], [4.09, 5.65, 29.93], [4.04, 1.96, 30.08], [3.91, 0.59, 53.55], [1.87, 0.59, 53.63], [1.45, 2.19, 52.75], [4.74, 2.19, 52.5], [2.16, 2.19, 50.98], [4.0, 2.19, 50.77], [4.47, 0.59, 49.87], [1.49, 0.59, 49.8], [4.04, 0.6, 47.77], [1.9, 0.59, 47.68], [1.44, 2.19, 46.76], [4.72, 2.19, 46.59], [2.16, 2.2, 45.04], [4.0, 2.19, 44.88], [4.46, 0.59, 43.95], [1.48, 0.6, 43.86], [4.04, 0.6, 41.83], [1.9, 0.59, 41.74], [1.44, 2.19, 40.81], [4.72, 2.19, 40.64], [2.16, 2.2, 39.1], [4.0, 2.19, 38.93], [4.46, 0.59, 38.01], [1.48, 0.6, 37.92], [4.04, 0.58, 35.88], [1.9, 0.61, 35.8], [1.44, 2.21, 34.85], [4.72, 2.21, 34.75], [2.15, 2.23, 33.12], [4.01, 2.24, 33.05], [4.45, 0.64, 32.1], [1.46, 0.58, 31.98], [3.91, 3.78, 53.55], [1.87, 3.78, 53.63], [1.45, 5.37, 52.75], [4.74, 5.37, 52.5], [2.16, 5.37, 50.98], [4.0, 5.37, 50.77], [4.47, 3.78, 49.87], [1.49, 3.78, 49.8], [4.04, 3.78, 47.77], [1.9, 3.78, 47.68], [1.44, 5.37, 46.76], [4.72, 5.38, 46.59], [2.16, 5.38, 45.04], [4.0, 5.37, 44.88], [4.46, 3.78, 43.95], [1.48, 3.79, 43.86], [4.04, 3.78, 41.83], [1.9, 3.78, 41.74], [1.44, 5.37, 40.81], [4.72, 5.38, 40.64], [2.16, 5.38, 39.1], [4.0, 5.37, 38.93], [4.46, 3.78, 38.01], [1.48, 3.79, 37.92], [4.03, 3.79, 35.92], [1.9, 3.79, 35.8], [1.43, 5.36, 34.85], [4.72, 5.36, 34.72], [2.14, 5.33, 33.11], [4.0, 5.32, 33.01], [4.41, 3.78, 31.98], [1.46, 3.78, 31.75], [3.91, 6.97, 53.55], [1.87, 6.97, 53.63], [1.45, 8.56, 52.75], [4.74, 8.56, 52.5], [2.16, 8.56, 50.98], [4.0, 8.56, 50.77], [4.47, 6.97, 49.87], [1.49, 6.97, 49.8], [4.04, 6.97, 47.77], [1.9, 6.96, 47.68], [1.44, 8.56, 46.76], [4.72, 8.57, 46.59], [2.16, 8.57, 45.04], [4.0, 8.56, 44.88], [4.46, 6.96, 43.95], [1.48, 6.97, 43.86], [4.04, 6.97, 41.83], [1.9, 6.96, 41.74], [1.44, 8.56, 40.81], [4.72, 8.57, 40.64], [2.16, 8.57, 39.1], [4.0, 8.56, 38.93], [4.46, 6.96, 38.01], [1.48, 6.97, 37.92], [4.04, 6.97, 35.88], [1.89, 6.96, 35.79], [1.44, 8.57, 34.89], [4.73, 8.56, 34.69], [2.18, 8.57, 33.18], [4.02, 8.56, 32.94], [4.43, 6.92, 32.05], [1.42, 7.0, 32.05]], "largest_force_eV_per_A": 0.073}, "run_times": ["structure search with the learned potential PET-MAD and D3 (132 atoms): 164 s on 16 vCPUs (AMD EPYC).", "r²SCAN+rVV10 potentials and edges of a bulk crystal in our DFT code, 2 runs (8 to 12 atoms): 5 to 6 s each on 16 vCPUs (AMD EPYC).", "HSE06 band edges of a bulk crystal in our DFT code, 2 runs (8 to 12 atoms): 9 to 10 s each on 16 vCPUs (AMD EPYC).", "r²SCAN+rVV10 relaxation of a slab in our DFT code, 3 runs (36 to 132 atoms): 47 to 270 s each on 16 vCPUs (Intel Xeon).", "r²SCAN+rVV10 single point of a slab in our DFT code, 3 runs (36 to 132 atoms): 26 to 133 s each on 16 vCPUs (Intel Xeon)."]}